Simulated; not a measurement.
{"film": "amorphous InGaZnO₄ of low density (4.75 g/cm³)", "defect": "one added F", "method": "Plane-wave PAW DFT in our DFT code, at the one k-point (¼, ¼, ¼) and at the film's own fixed lattice. r²SCAN found the structures, with the middle of a smooth cutoff at 330 eV in the searches and then at 540 eV. HSE06, DD-PBE0 and HISS are single points at those structures, at 510 eV. DD-PBE0 has 1/ε∞ = 0.337 of exact exchange, by the film's calculated ε∞, and HISS is a double range-separated hybrid. An even number of electrons was relaxed without spin, and then tested for a lower magnetic state in r²SCAN, but not in the hybrids. \"HSE06, relaxed\" is no single point, but has each structure converged again in HSE06. At each charge DFT relaxed starting structures about the site. Where a first round of those gave a form of the wanted sort, with an even number of electrons, a learned potential proposed more. The lowest form of that sort was taken, which needn't be the lowest in the cell. Where hops were searched, it then settled, step by step, into any lower minimum that it reaches with its charge kept, either over less than 0.2 eV or, if that minimum is no hop away, by a way no higher than its lowest hop. The film wasn't annealed about it. Only the ion F⁻ was searched, between the film's atoms or in the place of an O that it pushes out. The first starts lay within about 3.5 Å of the chosen O, and were followed wherever they relaxed to. A hop moves the defect by over 1.5 Å, or changes which anions are bonded to each other. It keeps its charge all the way, and in r²SCAN has a barrier back of at least 0.15 eV. Ways on which the charge leaves for a band weren't aimed at, and don't count. A move of under 2.5 Å counts only if the ion both loses a metal and gains one. Changing places with an O was hardly searched. A hop may only cross the void that it's in, and leaving that can take several times as much, so the lowest doesn't show how mobile it is. A hop's barrier is r²SCAN's highest saddle over the start, with no zero-point energy or correction for images. Where it has several, those within 0.1 eV of that one were tested too, and some lower ones, as where its prefactor is large. Its rate adds the waiting time over any of them that lengthens the wait by a quarter or more in some method. An untested one may still be the slowest. A rate is along that one way, and counts no time in any minimum but the start. A hop's end may fall further. A single hop may be undone, so these aren't the activation energies of diffusion. Rates are from harmonic transition-state theory with quantum modes and no thermal expansion, times Skodje and Truhlar's tunnelling factor for a parabolic barrier. A prefactor is one saddle's rate divided by exp(−barrier/kT), so it includes the zero-point energy, which the barrier leaves out. Every method's rate has r²SCAN's prefactor, in which any other mode within 15 cm⁻¹ of zero counts as 15. A hop is a site's lowest of its sort in r²SCAN, even where the defect would sooner ionise. A site has no value where none of that sort was converged, and may have none where its search suggests a lower one, so those that have one needn't be typical. Nor has it one in a method in which the hop is shallow, with a filled level at its start or a counted saddle over the conduction edge or within 0.3 eV of it. Of a site's hops that end with the same sort of bonds among anions, only the lowest counts, and none does where a lower way was left unjoined. Two sites that lead to one form and hop count once. Each quantity is over the sites that have it in all the methods shown, if there are at least four, and a method that lacks over a fifth of its sites isn't shown. Any groups are by the metals about the defect's anion at the start.", "film's_making": "The film is modelled by 8 cubic, periodic and stoichiometric cells of 168 atoms, with no surface and no hydrogen of their own. A learned potential cooled each from a melt, at 10 K/ps from 1,900 to 700 K, in a swollen box that it then released, which left it less dense, with wider voids. r²SCAN relaxed the cells to zero pressure, though a cube keeps a shear stress of about 1 GPa, and aged them: it put a vacancy (neutral, and +2) or a proton at each O, or a hydride beside each metal atom, relaxed, undid that and relaxed again, and kept any form that was over 0.04 eV lower with no O–O or metal–metal bond. A wider search can still find lower ones. A sputtered or ALD film isn't made so, and its structure may differ.", "known_errors": {"hops": "At 14 sites of seven such defects in two compositions, r²SCAN's search was repeated with about twice the starts and paths. Two, of F and Cl in an O's place, found lower starts and hadn't ended. Of the others' 14 lowest barriers, eight stayed within 0.05 eV, and six fell, by 3 to 23%, so a lower hop is often missed. Converged again in cells four times as large, in r²SCAN at the lower cutoff, 13 barriers moved by 0.06 eV (root mean square; 4% of their mean), and one of them by about 20%. Another, which moves 26 atoms, didn't converge there. At the same structures, 94 r²SCAN barriers, none of them O₂'s, differed in VASP by 0.05 eV (root mean square; 4% of their mean), and the oxide ion's by 9%. Against the RPA at the same structures, 131 barriers of F, Cl, N₂ and the oxide ion differed by 8% in r²SCAN, 4% in HSE06, 5% in DD-PBE0 and 14% in HISS (root mean squares, over their mean of 1.3 eV). These defects' prefactors weren't tested, and nor was the harmonic approximation."}, "lab_check": {"hops": "We know of no measured barrier or rate that is surely this defect's, so these values are unchecked."}, "density_g/cm³": 4.75, "sites": "16 in 8 cells, each an O that was chosen at random, apart from its cell's others", "of_which_are_in_a_lower_form_of_their_cell,_to_which_the_defect_led,_and_needn't_be_typical": 1, "sites_at_which_a_hop_was_found,_by_charge": {"−1": 16}, "the barrier of the lowest hop found at charge −1 (F moves to another place), in eV": {"sites": 12, "mean": {"r²SCAN": 0.83, "HSE06": 0.8, "DD-PBE0": 0.82, "HISS": 0.84, "HSE06, relaxed": 0.8}, "standard_deviation": {"r²SCAN": 0.42, "HSE06": 0.44, "DD-PBE0": 0.47, "HISS": 0.49, "HSE06, relaxed": 0.44}, "least": {"r²SCAN": 0.26, "HSE06": 0.21, "DD-PBE0": 0.11, "HISS": 0.05, "HSE06, relaxed": 0.21}, "most": {"r²SCAN": 1.53, "HSE06": 1.52, "DD-PBE0": 1.59, "HISS": 1.64, "HSE06, relaxed": 1.51}}, "log10 of the rate per second of the lowest hop found at charge −1 (F moves to another place), at 100 °C": {"sites": 12, "mean": {"r²SCAN": 1.5, "HSE06": 1.8, "DD-PBE0": 1.5, "HISS": 1.3, "HSE06, relaxed": 1.8}, "standard_deviation": {"r²SCAN": 5.4, "HSE06": 5.7, "DD-PBE0": 6.0, "HISS": 6.4, "HSE06, relaxed": 5.6}, "note": "At 1 of the 16 sites the hop is too fast for the theory in some method, and the mean takes its formula's rate all the same, up to kT/h."}, "log10 of the rate per second of the lowest hop found at charge −1 (F moves to another place), at 250 °C": {"sites": 12, "mean": {"r²SCAN": 4.7, "HSE06": 4.9, "DD-PBE0": 4.7, "HISS": 4.6, "HSE06, relaxed": 4.9}, "standard_deviation": {"r²SCAN": 3.8, "HSE06": 4.0, "DD-PBE0": 4.2, "HISS": 4.5, "HSE06, relaxed": 4.0}, "note": "At 1 of the 16 sites the hop is too fast for the theory in some method, and the mean takes its formula's rate all the same, up to kT/h."}, "log10 of the rate per second of the lowest hop found at charge −1 (F moves to another place), at 400 °C": {"sites": 12, "mean": {"r²SCAN": 6.5, "HSE06": 6.6, "DD-PBE0": 6.5, "HISS": 6.4, "HSE06, relaxed": 6.6}, "standard_deviation": {"r²SCAN": 2.9, "HSE06": 3.1, "DD-PBE0": 3.3, "HISS": 3.5, "HSE06, relaxed": 3.1}, "note": "At 1 of the 16 sites the hop is too fast for the theory in some method, and the mean takes its formula's rate all the same, up to kT/h."}}